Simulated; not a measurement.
{"title": "Ir dissolved in ordered Ta₄N₃", "series": ["Guests in ordered Ta₄N₃, between the sites", "Guests in ordered Ta₄N₃, on the N site", "Guests in ordered Ta₄N₃, on the Ta site", "Ir in conducting nitrides, between the sites", "Ir in conducting nitrides, on a metal's site", "Ir in conducting nitrides, on a non-metal's site"], "method": "Plane-wave PAW DFT in our DFT code, in a neutral periodic cell of the ideal crystal, of fixed size, at 0 K, with no zero-point energy or spin–orbit coupling. The learned potential PET-MAD-S 1.6 proposed starting structures, and gives none of the values. r²SCAN relaxed them with quicker settings: a 2×2×2 k-mesh, a smearing of 0.2 eV, coarser grids, larger cores for a host's late metals, and plane waves that fade out around 390 eV. r²SCAN's energies are single points at those structures, on a 6×6×6 mesh (interpolated from a coarser one) with that cutoff at 570 eV and a search for lower electronic and magnetic states, and are extrapolated from a smearing of 0.1 eV to none. PBEsol, RPBE and optB86b-vdW gave single points on the coarse mesh, with spin only where r²SCAN has moments and with those structures stretched to each one's own lattice, and take r²SCAN's correction for the mesh. Tantalum has 13 valence electrons.", "definitions": "A solution energy is that of putting one guest atom in the crystal, and is positive where that costs energy. The guest comes from face-centred cubic Ir. A removed host atom joins its own pure element (body-centred cubic Ta; N₂ gas), so energies for different sites aren't for one equilibrium. A relaxation volume is by how much the defect would swell the crystal at a fixed shape (which the bulk modulus also assumes), from the cell's pressure. The strain energy is roughly what that swelling would take off the solution energy, and hasn't been taken off.", "known_errors": "These solution energies haven't been checked against measurements. In tests, a final mesh 1.6 times as dense moved 9 solution energies by 0.03 eV on average (0.9% of their size, and 0.06 eV at most). Cells of twice the size moved 15 solution energies by 0.05 eV on average (1.4% of their size, and 0.19 eV at most). VASP in our DFT code's place moved 9 solution energies by 0.01 eV on average (0.3% of their size, and 0.03 eV at most).", "host": {"name": "ordered Ta₄N₃", "structure": "Nb₄N₃ type, which is rock salt with ordered vacancies on a quarter of the nitrogen sites", "space_group": "I4/mmm (139)", "r²SCAN lattice constants, Å": [4.381, 4.381, 8.578], "r²SCAN bulk modulus, GPa": 324, "supercell": "112 sites, at least 12.26 Å from their images", "formation energy, eV per atom": {"r²SCAN": -1.06, "PBEsol": -1.1, "RPBE": -0.75, "optB86b-vdW": -1.09}, "r²SCAN mean Bader charges, e": {"Ta": 1.41, "N": -1.89}}, "sites": {"on the Ta site": {"solution energy, eV": {"against pure Ta": {"r²SCAN": 2.58, "PBEsol": 3.1, "RPBE": 2.4, "optB86b-vdW": 2.8}}, "agreement": "r²SCAN, PBEsol, RPBE and optB86b-vdW put it from 2.40 to 3.10 eV, a spread of 27% of r²SCAN's value.", "in r²SCAN": {"guest's nearest atoms' distances, Å": {"N": [2.52, 2.52, 2.52, 2.52, 3.27, 3.27, 3.27, 3.27], "Ta": [2.56, 2.56, 2.56, 2.56, 2.97]}, "guest's Bader charge, e": -0.83, "guest's Bader volume, Å³": 18.2, "guest's moment, μB": 0.0, "relaxation volume, Å³": 3.9, "those distances in the perfect crystal, Å": {"N": [2.2, 2.2, 2.2, 2.2, 2.3]}, "guest's distance from the site, Å": 0.99, "largest move of a host atom, Å": 0.17, "strain energy of the fixed cell, eV": 0.01, "atoms around the guest (x y z from it, Å)": "N 0.00 -2.23 1.17; N -2.23 0.00 1.17; N 2.23 0.00 1.17; N 0.00 2.24 1.17; Ta 0.00 -2.36 -0.99; Ta -2.36 0.00 -0.99; Ta 2.36 0.00 -0.99; Ta 0.00 2.36 -0.99; Ta 0.00 0.00 -2.97; N -2.20 -2.20 -1.02; N 2.20 -2.20 -1.02; N -2.20 2.20 -1.02; N 2.20 2.20 -1.02; Ta -2.15 -2.15 1.28; Ta 2.15 -2.15 1.28; Ta 2.15 2.15 1.28; Ta -2.15 2.15 1.28; N 0.00 0.00 3.39", "each Wyckoff site's energy over the lowest, with the quicker settings, eV": [["4c", 0.7], ["4e", 0.0]]}}, "on the N site": {"solution energy, eV": {"against pure N": {"r²SCAN": 7.19, "PBEsol": 7.55, "RPBE": 6.28, "optB86b-vdW": 7.22}}, "agreement": "r²SCAN, PBEsol, RPBE and optB86b-vdW put it from 6.28 to 7.55 eV, a spread of 18% of r²SCAN's value.", "in r²SCAN": {"guest's nearest atoms' distances, Å": {"Ta": [2.4, 2.4, 2.4, 2.4, 2.52, 2.52], "N": [3.12, 3.12]}, "guest's Bader charge, e": -1.87, "guest's Bader volume, Å³": 19.1, "guest's moment, μB": 0.0, "relaxation volume, Å³": 17.0, "those distances in the perfect crystal, Å": {"Ta": [2.19, 2.19, 2.19, 2.19, 2.3, 2.3]}, "guest's distance from the site, Å": 0.0, "largest move of a host atom, Å": 0.22, "strain energy of the fixed cell, eV": 0.22, "atoms around the guest (x y z from it, Å)": "Ta 2.40 0.00 0.00; Ta 0.00 2.40 0.00; Ta -2.40 0.00 0.00; Ta 0.00 -2.40 0.00; Ta 0.00 0.00 2.52; Ta 0.00 0.00 -2.52; N 2.22 0.00 2.20; N 2.22 0.00 -2.19; N 0.00 2.22 2.19; N 0.00 2.22 -2.19; N 0.00 -2.22 -2.19; N 0.00 -2.22 2.19; N -2.22 0.00 -2.19; N -2.22 0.00 2.19", "each Wyckoff site's energy over the lowest, with the quicker settings, eV": [["2a", 0.0], ["4d", 0.44]]}}, "added, as an interstitial": {"solution energy, eV": {"r²SCAN": 5.28, "PBEsol": 5.27, "RPBE": 5.0, "optB86b-vdW": 5.05}, "agreement": "r²SCAN, PBEsol, RPBE and optB86b-vdW put it from 5.00 to 5.28 eV, a spread of 5% of r²SCAN's value.", "in r²SCAN": {"form": "The guest lies off the sites, 1.99 Å from the nearest.", "guest's nearest atoms' distances, Å": {"Ta": [2.34, 2.34, 2.47, 2.47, 2.47, 2.47]}, "guest's Bader charge, e": -1.58, "guest's Bader volume, Å³": 18.0, "guest's moment, μB": 0.0, "relaxation volume, Å³": 18.2, "atoms around the guest (x y z from it, Å)": "Ta 0.00 0.00 -2.34; Ta 0.00 0.00 2.34; Ta -2.47 0.00 0.00; Ta 0.00 2.47 0.00; Ta 2.47 0.00 0.00; Ta 0.00 -2.47 0.00; N 0.00 -2.22 -2.15; N -2.22 0.00 -2.15; N 2.22 0.00 -2.15; N 0.00 2.22 -2.15; N -2.22 0.00 2.15; N 0.00 2.22 2.15; N 2.22 0.00 2.15; N 0.00 -2.22 2.15; N 2.20 2.20 0.00; N 2.20 -2.20 0.00; N -2.20 -2.20 0.00; N -2.20 2.20 0.00", "strain energy of the fixed cell, eV": 0.25}}}, "notes_on_the_results": {"doubts": ["In r²SCAN this ideal crystal would gain by forming vacancies at any chemical potentials, so a real one probably differs from it, and nothing is given for an equilibrium."]}, "run_times": ["r²SCAN relaxation of the perfect supercell, in our DFT code (112 atoms): 73 s on 16 vCPUs (AMD EPYC).", "r²SCAN single points at the full cutoff, on the fine mesh with a search for lower electronic states, and on the coarse mesh, in our DFT code, 8 runs (112 to 113 atoms): 48 to 61 s each on one H100.", "single points in PBEsol, RPBE, optB86b-vdW, in our DFT code, 4 runs (112 to 113 atoms): 12 to 38 s each on one H100.", "relaxations of a reference crystal or molecule in each functional, in our DFT code, 8 runs (1 to 7 atoms): 7 to 166 s each on 8 vCPUs (AMD EPYC).", "a search for single sites' forms with the learned potential PET-MAD-S 1.6, which only proposes structures, 2 runs (112 atoms): 366 to 375 s each on 4 vCPUs (AMD EPYC).", "r²SCAN relaxations of one site, in our DFT code, 2 runs (112 atoms): 708 to 746 s each on 8 vCPUs (AMD EPYC 9755).", "a search for forms and paths with the learned potential PET-MAD-S 1.6, which only proposes structures, 2 runs (113 atoms): 2,195 to 2,316 s each on 8 vCPUs (Intel Xeon).", "a stretch of the search for the lowest path, which is many r²SCAN relaxations and elastic bands, in our DFT code, 3 runs (113 atoms): 393 to 712 s each on one H100.", "a search for forms and paths with the learned potential PET-OMat-S 1.0, which only proposes structures (113 atoms): 3,464 s on 8 vCPUs (Intel Xeon)."]}